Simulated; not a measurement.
{"formula": "PtI2Cl2", "space_group": "Cmmm", "property": "effective masses", "method": {"name": "r²SCAN+rVV10 without spin–orbit coupling or phonons, as the bare bands' conductivity masses, averaged over each edge's carriers at 300 K", "program": "The DFT code and BoltzTraP2 26.3.1"}, "notes": ["A carrier's mass is the harmonic mean over directions.", "The distance to the next band is the least at one k-point, among the states within 0.1 eV of the edge.", "Spin–orbit coupling on its heavy atoms can change the masses markedly.", "Coordinates of k are in the reciprocal axes of the conventional cell."], "caution": "Some of these results are doubtful; see the notes after them.", "structure": {"cell": {"a": 8.014, "b": 8.788, "c": 3.946}, "sites": [["Pt", "2a", 0, 0, 0], ["I", "4j", 0, 0.2055, 0.5], ["Cl", "4g", 0.2924, 0, 0]], "relaxed_in": "r²SCAN+rVV10", "starting_structure": "a guess, made by putting other elements into another crystal's structure, and relaxing or resizing it with learned potentials"}, "values": {"electron_mass_mₑ": 0.45, "electron_masses_by_direction_mₑ": {"along c": 0.34, "along a": 0.54, "along b": 0.55}, "electron_density_of_states_mass_mₑ": 1.1, "effective_density_of_conduction_states_at_300_K_per_cm3": 2.9e+19, "conduction_bottom_at": "near k = (0, 0.49, 0.23)", "distance_to_the_next_conduction_band_eV": 0.54, "hole_mass_mₑ": 1.5, "hole_masses_by_direction_mₑ": {"along a": 0.97, "along b": 1.9, "along c": 2.4}, "hole_density_of_states_mass_mₑ": 1.8, "effective_density_of_valence_states_at_300_K_per_cm3": 6.1e+19, "valence_top_at": "zone-boundary point k = (0, 1, 0)", "distance_to_the_next_valence_band_eV": 0.64}, "ground_state": {"method": "r²SCAN+rVV10", "program": "dft", "energy_above_hull_meV_per_atom": 0, "magnetic_order": "none"}, "notes_on_the_results": {"notes": ["The gap of these bands, 0.47 eV, is well under HSE06's with spin–orbit coupling, 1.18, so their edges may be other states than the real ones, or have other shapes.", "The remaining notes are on the crystal's structure and ground state.", "In r²SCAN+rVV10, a gap as narrow as this crystal's is often half the real one, or less."], "on_the_method": {"known_error": "These bands' gap is far from HSE06's, which our tests don't cover, and a light band's mass can then be off by a factor of two or more."}}, "run_times": {"this_property": ["r²SCAN+rVV10 single point with band energies, 2 runs (5 atoms, 168 k-points): 7 s (bands at 1 k-point) and 9 s (bands at 72 k-points) on 4 vCPUs (Intel Xeon).", "r²SCAN+rVV10 single point with band energies, 5 runs (5 atoms, 168 k-points): from 4 s (bands at 218 k-points) to 10 s (bands at 320 k-points) on 16 vCPUs (AMD EPYC), summing to 31 s.", "BoltzTraP2, band interpolation and Boltzmann transport (5 atoms, 4 bands, 776 irreducible k-points): 30 s on 4 vCPUs (Intel Xeon).", "Together these used 11 vCPU-minutes."]}}